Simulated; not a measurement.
{"formula": "Mn4AuS8", "space_group": "F-43m", "property": "band gap", "method": {"name": "HSE06, without phonons or spin–orbit coupling", "program": "dft", "known_error": "In our tests HSE06 and r²SCAN disagreed on which magnets are half-metals, as on Co₂MnSi and Co₂FeSi, and we have no test of one spin's gap against measurement."}, "notes": ["HSE06 exaggerates a metal's splitting of the spins, and can make a half-metal of one that really has no such gap, or no moments.", "The calculation keeps the crystal's symmetry, so it could miss a gap that needs orbitals or charges to order, or atoms to pair.", "The remaining notes are on the crystal's structure and ground state.", "Without a U, r²SCAN can turn an insulating sulfide or selenide with moments into a metal, as r²SCAN did GaV₄S₈ in our tests, though most such metals had no gap in HSE06 either.", "r²SCAN can give a metal moments that are too large, or that the real one lacks, and can choose the wrong order."], "structure": {"cell": {"a": 9.948}, "sites": [["Au", "4a", 0, 0, 0], ["Mn", "16e", 0.3794, 0.3794, 0.3794], ["S", "16e", 0.1387, 0.1387, 0.1387], ["S", "16e", 0.6169, 0.6169, 0.6169]], "relaxed_in": "r²SCAN", "starting_structure": "a guess, made by putting other elements into a known structure and scaling its cell"}, "values": {"band_gap_eV": 0.0, "gap_of_one_spin_eV": 1.62}, "ground_state": {"method": "r²SCAN", "program": "dft", "energy_above_hull_meV_per_atom": 43, "band_gap_eV": 0.0, "band_gap_with_spin_orbit_eV": 0.0, "magnetic_order": "ferromagnetic"}, "notes_on_the_results": {"notes": ["It is a half-metal in HSE06: the minority spin has a gap of 1.62 eV, with the Fermi level about 0.6 eV above the gap's lower edge.", "In r²SCAN it is a half-metal too."]}, "run_times": {"this_property": ["HSE06 single point with band energies, 2 runs (13 atoms, 4×4×4 k-mesh, bands at 3 k-points, spin-polarised): 67 to 73 s each on 16 vCPUs (AMD EPYC).", "PBEsol+U single point, 6 runs (13 atoms, 2×2×2 k-mesh, spin-polarised): 5 to 10 s each on 4 vCPUs (AMD EPYC), summing to 43 s.", "PBEsol+U search for the lowest filling of the orbitals (13 atoms, 2×2×2 k-mesh, spin-polarised, light settings): 4 s on 4 vCPUs (AMD EPYC).", "Together these used 40 vCPU-minutes."]}}